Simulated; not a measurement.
{"property": "energy of slip along a plane", "host": "CdSe", "host_structure": "zinc-blende", "slip": "slip by 1/6[1 1 -2] on (1 1 1), in the glide set", "series": ["The slip by 1/6[1 1 -2] on (1 1 1), in the glide set in zinc-blende crystals", "Slip in zinc-blende CdSe"], "definition": "It's the generalised stacking-fault energy: the excess over the perfect crystal, for each unit of area, as the crystal above a plane slips on that below. Its highest value is the unstable fault energy, and isn't a dislocation's Peierls barrier. On the straight path the atoms and the cell relax only along the normal. No atom relaxes along the vector, and the plane keeps its smallest cell, so a lower route may exist.", "method": "r²SCAN, with plane waves and PAW, in a leaning periodic cell of 12 atoms with no vacuum, and one slip plane in its 21 Å. The learned potential PET-MAD mapped 99 shifts, up to 0.9 Å to either side of the straight path. It found no route over 4% lower, and r²SCAN's top fell by under 2% when it was shaken and freed sideways. The plane waves faded out smoothly about a cutoff of 450 eV, with Gaussian smearing of 0.05 eV, and energies are taken to zero width. It was relaxed on 6×6×1 k-points, and its energy is on 11×11×1. The DFT code's search for lower electronic states ran on each final structure, and included magnetic ones. HSE06, PBEsol and LDA repeated the highest points and the end as single points on r²SCAN's structures, at 300, 300 and 300 eV. The structures were scaled by 0.992 for PBEsol and 0.980 for LDA, which brings the pure host to that functional's own volume. HSE06 took the coarser mesh, and its energies add r²SCAN's change from that to the finer one. There is no spin–orbit coupling, and no vibration or temperature. Neighbours are listed out to 3.24 Å, or to 1.22 times the nearest one's distance if that is more.", "known_errors": "The energy of slip hasn't been checked against measurements. Cells half as long again moved six curves' tops by 0.3% on average. A search on a wider grid, with about four times the points, found no lower unbroken path for any of 20 curves drawn at random.", "geometry_r2SCAN": {"vector_in_the_printed_cells_ang": [2.168, 1.252, 0.0], "its_length_ang": 2.504, "gap_between_the_atomic_planes_ang": 0.885}, "straight_path": {"highest_energy_mJ_per_m2": {"r2SCAN": 576, "HSE06": 559, "PBEsol": 602, "LDA": 669}, "its_share_of_the_vector": 0.5, "steepest_slope_r2SCAN_GPa": 7.64, "curve_r2SCAN": {"share_of_the_vector": [0.1, 0.2, 0.3, 0.4, 0.5, 0.6, 0.7, 0.8, 0.9, 1.0], "energy_mJ_per_m2": [106, 293, 449, 544, 576, 544, 449, 292, 105], "restoring_stress_GPa": [6.98, 7.24, 5.08, 2.52, 0.0, -2.53, -5.1, -7.26, -6.99, 0.0], "expansion_along_the_normal_ang": [0.06, 0.17, 0.26, 0.32, 0.34, 0.32, 0.26, 0.17, 0.06, 0.0], "gap_on_the_mesh_eV": [1.54, 1.36, 1.2, 1.09, 1.06, 1.1, 1.2, 1.36, 1.54, 1.64], "shortest_distance_across_the_plane_ang": ["Se–Cd 2.57", "Se–Cd 2.53", "Se–Cd 2.52", "Se–Cd 2.51", "Se–Cd 2.51", "Se–Cd 2.51", "Se–Cd 2.52", "Se–Cd 2.53", "Se–Cd 2.57", "Se–Cd 2.66"]}, "at_the_highest_point_r2SCAN": {"on_the_coarser_mesh_mJ_per_m2": 575, "nearest_inequivalent_atoms": [{"element": "Se", "height_ang": -4.16, "neighbours_ang": "1 Cd at 2.642, 3 Cd at 2.659", "bader_charge_e": -0.81}, {"element": "Cd", "height_ang": -3.26, "neighbours_ang": "1 Se at 2.630, 3 Se at 2.659", "bader_charge_e": 0.84}, {"element": "Se", "height_ang": -0.63, "neighbours_ang": "2 Cd at 2.508, 1 Cd at 2.630", "bader_charge_e": -0.83}, {"element": "Cd", "height_ang": 0.63, "neighbours_ang": "2 Se at 2.508, 1 Se at 2.622", "bader_charge_e": 0.8}, {"element": "Se", "height_ang": 3.25, "neighbours_ang": "1 Cd at 2.622, 3 Cd at 2.661", "bader_charge_e": -0.82}, {"element": "Cd", "height_ang": 4.15, "neighbours_ang": "1 Se at 2.643, 3 Se at 2.661", "bader_charge_e": 0.82}], "cell_ang": [[4.337, 0.0, 0.0], [2.168, 3.756, 0.0], [1.084, 0.626, 21.582]], "atoms_ang": ["Cd 2.168 1.252 0.388", "Se 2.168 1.252 3.030", "Cd 4.337 2.504 3.932", "Se 4.337 2.504 6.574", "Cd 6.505 3.756 7.468", "Se 6.505 3.756 10.098", "Cd 3.253 1.878 11.360", "Se 3.253 1.878 13.981", "Cd 5.421 3.130 14.881", "Se 5.421 3.130 17.524", "Cd 1.084 0.626 18.426", "Se 1.084 0.626 21.068"]}}, "perfect_crystal_r2SCAN": {"space_group": "F-43m (216)", "unstrained_cell_to_which_the_indices_refer": {"a_ang": 6.133, "b_ang": 6.133, "c_ang": 6.133, "alpha": 90.0, "beta": 90.0, "gamma": 90.0}, "bulk_modulus_at_fixed_shape_and_sites_GPa": 52, "unstrained_gap_eV": 1.05, "atoms": [{"element": "Cd", "neighbours_ang": "4 Se at 2.656", "bader_charge_e": 0.82}, {"element": "Se", "neighbours_ang": "4 Cd at 2.656", "bader_charge_e": -0.82}]}, "run_times": ["r²SCAN relaxation of the perfect crystal, in the DFT code (2 atoms): 11 s on 8 vCPUs (AMD EPYC).", "a search of paths of slip on the learned potential PET-MAD (8 atoms): 18 s on 16 vCPUs (Intel Xeon).", "r²SCAN single points of the perfect crystal, in the DFT code (12 atoms): 42 s on 8 vCPUs (Intel Xeon).", "r²SCAN relaxations and single points along a slip, in the DFT code, 2 runs (12 atoms): 43 to 482 s each on 16 vCPUs (AMD EPYC, Intel Xeon).", "HSE06 single points on r²SCAN's structures, in the DFT code (12 atoms): 212 s on 16 vCPUs (Intel Xeon).", "PBEsol search for the perfect crystal's volume, in the DFT code (2 atoms): 5 s on 8 vCPUs (AMD EPYC).", "PBEsol single points on r²SCAN's structures, in the DFT code (12 atoms): 38 s on 16 vCPUs (Intel Xeon).", "LDA search for the perfect crystal's volume, in the DFT code (2 atoms): 4 s on 8 vCPUs (AMD EPYC).", "LDA single points on r²SCAN's structures, in the DFT code (12 atoms): 73 s on 16 vCPUs (Intel Xeon)."]}